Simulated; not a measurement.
{"title": "Diffusion of Al through CsCl-type RuSi, as an interstitial", "series": ["Al in silicides, between the sites", "Guests in CsCl-type RuSi, between the sites"], "method": "Plane-wave PAW DFT in our DFT code, in a neutral periodic cell of the ideal crystal, of fixed size, at 0 K, with no zero-point energy or spin–orbit coupling. The learned potential PET-OMat-S 1.0 proposed starting structures, and gives none of the values. r²SCAN relaxed them with quicker settings: a 2×2×2 k-mesh, a smearing of 0.2 eV, coarser grids, larger cores for a host's late metals, and plane waves that fade out around 390 eV. r²SCAN's energies are single points at those structures, on a 6×6×6 mesh (interpolated from a coarser one) with that cutoff at 450 eV and a search for lower electronic and magnetic states, and are extrapolated from a smearing of 0.1 eV to none. PBEsol, RPBE and optB86b-vdW gave single points on the coarse mesh, with spin only where r²SCAN has moments and with those structures stretched to each one's own lattice, and take r²SCAN's correction for the mesh.", "search": "The potential found 14 forms and tried 95 paths between them. r²SCAN then made 57 relaxations, screened the saddles that could matter by single points, and made 41 climbing-image elastic bands, from bent starts. No saddle's vibrations were calculated. The search lets the guest push out a host atom that stays near, but adds no other defect to the ideal crystal. This is diffusion through the perfect lattice, while in a real film grain boundaries are often much faster.", "definitions": "The migration barrier is the highest saddle of the lowest path found on which the guest can travel without end, over the defect's lowest form. The highest saddle over the guest's own element is the solution energy plus the barrier. The guest comes from face-centred cubic Al. A relaxation volume is by how much the defect would swell a free crystal, and directions are on the conventional cell's three axes.", "known_errors": "Interstitials' barriers in compounds haven't been checked against measurements. In tests, a final mesh 1.6 times as dense moved 9 barriers by 0.01 eV on average (0.4% of their size, and 0.03 eV at most), and 21 vacancies' formation energies by 0.03 eV on average (1.4% of their size, and 0.13 eV at most). Cells of twice the size moved 14 barriers by 0.09 eV on average (3.0% of their size, and 0.39 eV at most), and 12 vacancies' formation energies by 0.07 eV on average (2.3% of their size, and 0.29 eV at most). VASP in our DFT code's place moved 7 barriers by 0.01 eV on average (0.3% of their size, and 0.02 eV at most), and 4 vacancies' formation energies by 0.01 eV on average (0.3% of their size, and 0.02 eV at most). The search can miss a lower path or form. Of 53 routes that a test searched again, twice as hard and with other potentials, 4 ended with a saddle or a resting form over 0.1 eV lower, and 2 with one that much higher, by up to 23% of the barrier. ", "host": {"name": "CsCl-type RuSi", "structure": "CsCl type", "space_group": "Pm-3m (221)", "r²SCAN lattice constants, Å": [2.914, 2.914, 2.914], "r²SCAN bulk modulus, GPa": 279, "supercell": "108 sites, at least 12.36 Å from their images", "formation energy, eV per atom": {"r²SCAN": -0.65, "PBEsol": -0.71, "RPBE": -0.6, "optB86b-vdW": -0.59}, "r²SCAN mean Bader charges, e": {"Ru": -0.78, "Si": 0.78}, "r²SCAN chemical potentials, in eV from the pure elements'": {"Si-rich": {"Ru": -1.3, "Si": 0.0}}}, "values": {"migration barrier, eV": {"r²SCAN": 2.09, "PBEsol": 1.9, "RPBE": 1.86, "optB86b-vdW": 1.84}, "solution energy, eV": {"r²SCAN": 5.76, "PBEsol": 5.85, "RPBE": 5.26, "optB86b-vdW": 5.37}, "highest saddle over the guest's own element, eV": {"r²SCAN": 7.86, "PBEsol": 7.76, "RPBE": 7.12, "optB86b-vdW": 7.21}, "directions": "That barrier is for travel in all three dimensions.", "with the guest never resting on a host atom's site": {"lowest such form over the lowest of all, eV": {"r²SCAN": 2.07, "PBEsol": 1.87, "RPBE": 1.85, "optB86b-vdW": 1.83}, "migration barrier from that form, eV": {"r²SCAN": 0.83, "PBEsol": 0.8, "RPBE": 0.74, "optB86b-vdW": 0.8}}, "agreement": "r²SCAN, PBEsol, RPBE and optB86b-vdW put the migration barrier from 1.84 to 2.09 eV, a spread of 12% of r²SCAN's value."}, "rates": {"about": "Each is log₁₀ of a rate in s⁻¹, as ν exp(−E/kT) with that functional's energy. ν is 4 THz, the frequency in a sine-shaped well of the limiting hop's r²SCAN height, length and mass. That leaves out the entropy and the number of equivalent hops, which can add two or more decades, and an error of 0.1 eV is 0.75 decades at 400 °C.", "one interstitial's passages over the highest saddle": {"100 °C": {"r²SCAN": -15.7, "PBEsol": -13.1, "RPBE": -12.6, "optB86b-vdW": -12.3}, "400 °C": {"r²SCAN": -3.1, "PBEsol": -1.7, "RPBE": -1.4, "optB86b-vdW": -1.2}, "800 °C": {"r²SCAN": 2.8, "PBEsol": 3.7, "RPBE": 3.8, "optB86b-vdW": 4.0}}}, "the lowest form, in r²SCAN": {"form": "The guest is on a site of Si, 0.12 Å from its centre. An atom of Si (2.7 Å from the guest) lies off the sites, 2.13 Å from an atom of Si.", "guest's nearest atoms' distances, Å": {"Ru": [2.59, 2.59, 2.6, 2.6, 2.64, 2.64, 2.67, 2.67], "Si": [2.7, 2.7, 2.95, 2.97, 2.98, 2.98, 3.01]}, "guest's moment, μB": 0.0, "relaxation volume, Å³": 25.3, "atoms around the guest (x y z from it, Å)": "Ru 1.53 -1.57 1.38; Ru -1.53 -1.57 1.38; Ru -1.50 1.40 -1.59; Ru 1.50 1.40 -1.59; Ru -1.47 -1.55 -1.55; Ru 1.48 -1.55 -1.55; Ru 1.90 1.40 1.25; Ru -1.90 1.40 1.25; Si 0.00 1.38 2.32; Si 0.00 2.70 0.01; Si 0.00 -0.05 -2.94; Si 0.00 -2.97 -0.09; Si -2.97 -0.14 -0.15; Si 2.97 -0.14 -0.15; Si 0.00 -0.66 2.94"}, "the highest saddle, in r²SCAN": {"on a hop in which": "the guest moves 2.65 Å, an atom of Si moves 2.31 Å, an atom of Si moves 2.3 Å, an atom of Si moves 1.51 Å and an atom of Si moves 1.51 Å", "guest's nearest atoms' distances, Å": {"Si": [2.16, 2.27, 2.58, 2.77], "Ru": [2.21, 2.21, 2.51, 2.51]}, "guest's Bader charge, e": 2.11, "guest's Bader volume, Å³": 4.0, "guest's moment, μB": 0.0, "relaxation volume, Å³": 26.6, "atoms around the guest (x y z from it, Å)": "Si 2.04 0.00 0.71; Ru -0.34 1.89 -1.09; Ru -0.34 -1.89 -1.09; Si -2.17 0.00 0.67; Ru -0.33 -1.52 1.98; Ru -0.33 1.52 1.98; Si 1.04 0.00 -2.36; Si -1.63 0.00 -2.24; Ru 2.60 -1.53 -0.96; Ru 2.60 1.53 -0.96; Si 1.13 -2.99 0.53; Si 1.13 2.99 0.53"}, "path": {"about": "Energies here are r²SCAN's with the quicker settings, over form A, which is the lowest with the final ones. These hops can be repeated without end, and each round advances the guest by 1.68 Å along [1 -1 1] on average.", "forms": {"A": {"energy, eV": 0.0, "form": "The guest is on a site of Si, 0.12 Å from its centre. An atom of Si (2.7 Å from the guest) lies off the sites, 2.13 Å from an atom of Si."}, "B": {"energy, eV": 0.05, "form": "The guest is on a site of Si, 0.11 Å from its centre. An atom of Si (4.5 Å from the guest) lies off the sites, 2.12 Å from an atom of Si."}}, "hops": [{"from": "A", "to": "A", "in which": "an atom of Si moves 1.35 Å", "top, eV": 0.42}, {"from": "A", "to": "B", "in which": "an atom of Si moves 1.33 Å and an atom of Si moves 1.31 Å", "top, eV": 0.41}, {"from": "B", "to": "B", "in which": "the guest moves 2.65 Å, an atom of Si moves 2.31 Å, an atom of Si moves 2.3 Å, an atom of Si moves 1.51 Å and an atom of Si moves 1.51 Å", "top, eV": 2.04}, {"from": "B", "to": "A", "in which": "an atom of Si moves 1.33 Å and an atom of Si moves 1.31 Å", "top, eV": 0.41}]}, "run_times": ["r²SCAN relaxation of the perfect supercell, in our DFT code (108 atoms): 90 s on 16 vCPUs (Intel Xeon).", "r²SCAN single points at the full cutoff, on the fine mesh with a search for lower electronic states, and on the coarse mesh, in our DFT code, 6 runs (108 to 109 atoms): 40 to 47 s each on one H100.", "single points in PBEsol, RPBE, optB86b-vdW, in our DFT code, 2 runs (108 to 109 atoms): 11 to 27 s each on one H100.", "relaxations of a reference crystal or molecule in each functional, in our DFT code, 8 runs (1 to 8 atoms): 5 to 13 s each on 8 vCPUs (AMD EPYC).", "a search for forms and paths with the learned potential PET-OMat-S 1.0, which only proposes structures (109 atoms): 3,097 s on 8 vCPUs (AMD EPYC).", "a stretch of the search for the lowest path, which is many r²SCAN relaxations and elastic bands, in our DFT code (109 atoms): 1,090 s on one H100."]}